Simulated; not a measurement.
{"subject": "Diffusion of the O vacancy, at charge 0, along the (120) twin boundary of HfO2 (monoclinic)", "series": ["Vacancies, alone or with a guest, diffusing along the (120) twin boundary of HfO2 (monoclinic), in which the moving element or its charge changes", "Diffusion of the O vacancy, at charge 0, along grain boundaries of HfO2 (monoclinic), in which the boundary changes"], "method": "Plane-wave PAW r²SCAN, at a cutoff of 540 eV, with no spin–orbit coupling, zero-point energy, tunnelling or entropy. The periodic cell has 312 sites and one defect, 10.6 Å from its images. Its size is fixed, as are the atoms at its second boundary, 16.2 Å away on one side and 13.8 Å on the other side. The perfect crystal's cell has 240 sites, and meshes that are about as dense. A learned potential proposed the defect's forms and the hops between them, some of several atoms at once, within about 4.5 Å of the boundary. An optimiser of ours then relaxed on r²SCAN's forces the forms that might be lowest, and the forms and saddles of the lowest routes, aiming at 0.03 eV/Å, on 2 k-points and with a Gaussian smearing of 0.01 eV. Those runs had no spin. Hops in which atoms pass from site to site in a ring round the cell were left out. Each relaxed hop was traced from end to end, in steps that move no atom by more than about 0.7 Å, so a short one may have no points but its ends and its top. No frequencies were calculated. Each energy is a single point on 2 k-points, with a search for lower electronic states, extrapolated from a smearing of 0.01 eV. In the hybrids that search is the program's lighter one. The other methods are such single points on r²SCAN's deciding structures, on 2 k-points, scaled to their own volume of HfO2: HSE06 (510 eV, lengths × 1), DD-PBE0 (510 eV, lengths × 1.001) and PBEsol (510 eV, lengths × 0.9974). Lengths, charges and moments are r²SCAN's. DD-PBE0 is a dielectric-dependent hybrid, whose share of exact exchange, 0.22, is one over r²SCAN's electronic permittivity of the host. Levels are means over the k-points, counted from the perfect crystal's valence edge. One with little share near the defect is the host's. A route is a chain of hops that carries the defect on without end, at least partly along the named direction, and its migration barrier is its highest point over that defect's lowest form. Of the host's atoms only O was sent from site to site, so forms and routes with antisites weren't sought, though any that turned up count. They could raise or lower the barrier. The clean boundary has the crystal's composition, and a strongly bound defect may mean that a real one doesn't. Each migration barrier counts from the lowest state in its own cell, so where the boundary binds the mover it can have a higher one than the crystal and still carry more.", "known_errors": "In random cases with a gap, a second search, twice as hard and on another potential, changed the easiest direction's value by 0.14 eV on average (10% of the mean value), and by over 0.1 eV in 2 of 12, and the other direction's by 0.05 eV on average (3% of the mean value), and by over 0.1 eV in 1 of 10. In tests, mostly of metals' grain boundaries, a new search in a cell of about twice the area changed the easiest direction's value by 0.15 eV on average (8% of the mean value), and by over 0.1 eV in 7 of 12, and the other direction's by 0.13 eV on average (6% of the mean value), and by over 0.1 eV in 3 of 11. One ordered boundary or interface at 0 K isn't a real one, which is more disordered and has many routes.", "lab_check": "This sort missed its lab check, of migration barriers in oxides. The mean error of r²SCAN was 2.69 eV for 6 measured activation energies, none in HfO₂ (75% of their size, with all of ours too low). Differences between movers in one oxide were off by 2.33 eV, or 166% of their measured size. A measured one can include the cost of forming the defect, which a migration barrier doesn't.", "clean_boundary": {"method": "r²SCAN", "crystal": "monoclinic", "disorientation_deg": 54.37, "energy_J_m2": 1.531, "excess_volume_A": 0.02, "work_of_separation_J_m2": 1.97, "roomiest_hole_radius_A": 2.23, "roomiest_hole_radius_in_the_bulk_A": 2.03, "repeat_in_coincidence_cells": 1, "found_by": "A search of 2,452 trials on interatomic potentials, ranked by the learned PET-MAD, varied the grains' slide, the boundary's number of atoms and its repeat, at the crystal's composition. r²SCAN relaxed the lowest candidates, and this is the lowest of those that ended soundly, or the simplest that ties with it."}, "gap_of_the_perfect_crystal_eV": {"r²SCAN": 4.59, "HSE06": 5.68, "DD-PBE0": 6.15, "PBEsol": 4.0}, "doubts": ["Some of these results are doubtful; see the notes after them."], "in_the_perfect_crystal": [{"defect": "the O vacancy", "searched": {"PET-MAD": {"starts": 10, "forms": 2, "paths": 21}, "r²SCAN": {"forms": 2, "paths": 1, "further_tops_looked_at": 2}}, "forms": [{"form": "A", "emptiest_O_site_before_it_was_emptied": {"neighbours_A": {"Hf": [2.14, 2.16, 2.24, 2.25]}, "next_atom_beyond_those_A": 2.53, "Voronoi_volume_A3": 12.2}, "nearest_atom_to_that_site_now_A": 2.13, "levels": {"r²SCAN": {"highest_filled": {"eV": 2.48, "share_near_the_defect": 0.87}, "lowest_empty": {"eV": 4.56, "share_near_the_defect": 0.3}}, "HSE06": {"highest_filled": {"eV": 2.89, "share_near_the_defect": 0.88}, "lowest_empty": {"eV": 5.64, "share_near_the_defect": 0.34}}}, "over_the_lowest_form_eV": {"r²SCAN": 0.0}}, {"form": "B", "emptiest_O_site_before_it_was_emptied": {"neighbours_A": {"Hf": [2.04, 2.05, 2.14]}, "next_atom_beyond_those_A": 2.53, "Voronoi_volume_A3": 13.2}, "nearest_atom_to_that_site_now_A": 1.97, "levels": {"r²SCAN": {"highest_filled": {"eV": 3.01, "share_near_the_defect": 0.87}, "lowest_empty": {"eV": 4.75, "share_near_the_defect": 0.04}}}, "over_the_lowest_form_eV": {"r²SCAN": 0.08}}], "main_hops": [{"hop": 1, "between_forms": ["B", "B"], "atoms_that_move_A": [["O", 2.69]], "O_at_the_top": {"neighbours_A": {"Hf": [1.97, 2.22, 2.34]}, "next_atom_beyond_those_A": 2.64, "Voronoi_volume_A3": 14.1, "Bader_charge_e": -1.49, "moment_muB": 0.01}, "levels": {"r²SCAN": {"highest_filled": {"eV": 3.35, "share_near_the_defect": 0.87}, "lowest_empty": {"eV": 4.5, "share_near_the_defect": 0.75}}, "HSE06": {"highest_filled": {"eV": 3.92, "share_near_the_defect": 0.88}, "lowest_empty": {"eV": 5.53, "share_near_the_defect": 0.77}}}, "top_over_its_two_ends_eV": {"r²SCAN": [1.87, 1.87]}, "top_over_the_lowest_form_eV": {"r²SCAN": 1.95}}], "lowest_route_in_any_direction": {"hops_in_a_repeat": 2, "repeat_A": 5.29, "highest_hop": 1, "migration_barrier_eV": {"r²SCAN": 1.95, "HSE06": 2.09, "DD-PBE0": 2.08, "PBEsol": 1.78}}}], "at_the_boundary": [{"defect": "the O vacancy", "searched": {"PET-MAD": {"starts": 63, "forms": 40, "paths": 310}, "r²SCAN": {"forms": 26, "paths": 4, "further_tops_looked_at": 22}}, "forms": [{"form": "A", "emptiest_O_site_before_it_was_emptied": {"height_A": 2.5, "neighbours_A": {"Hf": [1.98, 2.06, 2.11]}, "next_atom_beyond_those_A": 2.45, "Voronoi_volume_A3": 12.1}, "nearest_atom_to_that_site_now_A": 1.92, "levels": {"r²SCAN": {"highest_filled": {"eV": 2.55, "share_near_the_defect": 0.88}, "lowest_empty": {"eV": 4.5, "share_near_the_defect": 0.17}}, "HSE06": {"highest_filled": {"eV": 2.98, "share_near_the_defect": 0.89}, "lowest_empty": {"eV": 5.61, "share_near_the_defect": 0.22}}}, "over_the_lowest_form_eV": {"r²SCAN": 0.0}}, {"form": "B", "emptiest_O_site_before_it_was_emptied": {"height_A": 2.44, "neighbours_A": {"Hf": [1.98, 2.06, 2.1]}, "next_atom_beyond_those_A": 2.46, "Voronoi_volume_A3": 12.1}, "nearest_atom_to_that_site_now_A": 1.92, "levels": {"r²SCAN": {"highest_filled": {"eV": 2.49, "share_near_the_defect": 0.88}, "lowest_empty": {"eV": 4.49, "share_near_the_defect": 0.25}}, "HSE06": {"highest_filled": {"eV": 2.91, "share_near_the_defect": 0.89}, "lowest_empty": {"eV": 5.59, "share_near_the_defect": 0.32}}}, "over_the_lowest_form_eV": {"r²SCAN": 0.01}}, {"form": "C", "emptiest_O_site_before_it_was_emptied": {"height_A": 1.39, "neighbours_A": {"Hf": [2.02, 2.06, 2.11]}, "next_atom_beyond_those_A": 2.52, "Voronoi_volume_A3": 13.3}, "nearest_atom_to_that_site_now_A": 1.56, "levels": {"r²SCAN": {"highest_filled": {"eV": 2.43, "share_near_the_defect": 0.87}, "lowest_empty": {"eV": 4.19, "share_near_the_defect": 0.68}}}, "over_the_lowest_form_eV": {"r²SCAN": 0.33}}, {"form": "D", "emptiest_O_site_before_it_was_emptied": {"height_A": 1.3, "neighbours_A": {"Hf": [2.02, 2.06, 2.11]}, "next_atom_beyond_those_A": 2.53, "Voronoi_volume_A3": 13.3}, "nearest_atom_to_that_site_now_A": 1.54, "levels": {"r²SCAN": {"highest_filled": {"eV": 2.52, "share_near_the_defect": 0.86}, "lowest_empty": {"eV": 4.29, "share_near_the_defect": 0.66}}}, "over_the_lowest_form_eV": {"r²SCAN": 0.35}}, {"form": "E", "emptiest_O_site_before_it_was_emptied": {"height_A": 2.11, "neighbours_A": {"Hf": [2.11, 2.17, 2.23]}, "next_atom_beyond_those_A": 2.46, "Voronoi_volume_A3": 12.2}, "nearest_atom_to_that_site_now_A": 2.09, "levels": {"r²SCAN": {"highest_filled": {"eV": 2.82, "share_near_the_defect": 0.86}, "lowest_empty": {"eV": 4.48, "share_near_the_defect": 0.07}}}, "over_the_lowest_form_eV": {"r²SCAN": 0.38}}, {"form": "F", "emptiest_O_site_before_it_was_emptied": {"height_A": 3.37, "neighbours_A": {"Hf": [1.99, 2.03, 2.15]}, "next_atom_beyond_those_A": 2.5, "Voronoi_volume_A3": 12.3}, "nearest_atom_to_that_site_now_A": 1.52, "levels": {"r²SCAN": {"highest_filled": {"eV": 2.73, "share_near_the_defect": 0.87}, "lowest_empty": {"eV": 4.48, "share_near_the_defect": 0.05}}}, "over_the_lowest_form_eV": {"r²SCAN": 0.39}}, {"form": "G", "emptiest_O_site_before_it_was_emptied": {"height_A": 1.39, "neighbours_A": {"Hf": [2.02, 2.06, 2.11]}, "next_atom_beyond_those_A": 2.52, "Voronoi_volume_A3": 13.3}, "nearest_atom_to_that_site_now_A": 1.95, "levels": {"r²SCAN": {"highest_filled": {"eV": 2.53, "share_near_the_defect": 0.86}, "lowest_empty": {"eV": 4.32, "share_near_the_defect": 0.52}}}, "over_the_lowest_form_eV": {"r²SCAN": 0.49}}, {"form": "H", "emptiest_O_site_before_it_was_emptied": {"height_A": 4.79, "neighbours_A": {"Hf": [2.12, 2.2, 2.24, 2.24], "O": [2.46, 2.55, 2.64, 2.66]}, "next_atom_beyond_those_A": 2.7, "Voronoi_volume_A3": 11.9}, "nearest_atom_to_that_site_now_A": 2.08, "levels": {"r²SCAN": {"highest_filled": {"eV": 2.77, "share_near_the_defect": 0.87}, "lowest_empty": {"eV": 4.52, "share_near_the_defect": 0.01}}}, "over_the_lowest_form_eV": {"r²SCAN": 0.54}}], "main_hops": [], "lowest_route_along_[001]": "None was finished.", "lowest_route_along_the_normal_to_[001]": "None was finished."}], "no_result": "These searches give no migration barrier along the boundary.", "notes_on_the_results": {"doubts": ["For the O vacancy, in the perfect crystal: the final single point at its highest point in any direction is magnetic, which lowers it by 0.13 eV in r²SCAN, 0.20 eV in HSE06 and 0.21 eV in DD-PBE0, and it wasn't relaxed in that state."]}, "run_times": ["search for forms and paths on the learned potential PET-MAD, 2 runs (311 atoms): 177 to 5,499 s each on 16 vCPUs (AMD EPYC).", "r²SCAN relaxations of forms, paths and saddles in the DFT code, 44 runs (311 atoms): 638 to 20,897 s each on 32 vCPUs (AMD EPYC, AMD EPYC 9755, Intel Xeon, Intel Xeon 6975P-C, Intel Xeon Platinum 8259CL, Intel Xeon Platinum 8375C).", "search for forms and paths on the learned potential PET-MAD, 12 runs (239 to 311 atoms): 2 to 4,850 s each on 8 vCPUs (AMD EPYC, Intel Xeon).", "r²SCAN single point, with a search for lower electronic states, in the DFT code, 13 runs (239 to 312 atoms): 27 to 87 s each on one H100.", "HSE06 stresses of the perfect crystal, for its lattice, in the DFT code (12 atoms): 42 s on 16 vCPUs (AMD EPYC).", "HSE06 single point, with a search for lower electronic states, in the DFT code, 5 runs (239 to 312 atoms): 88 to 441 s each on one H100.", "r²SCAN electronic permittivity of the perfect crystal (12 atoms): 29 s on 16 vCPUs (AMD EPYC).", "DD-PBE0 stresses of the perfect crystal, for its lattice, in the DFT code (12 atoms): 34 s on 16 vCPUs (AMD EPYC).", "DD-PBE0 single point, with a search for lower electronic states, in the DFT code, 5 runs (239 to 312 atoms): 112 to 529 s each on one H100.", "PBEsol stresses of the perfect crystal, for its lattice, in the DFT code (12 atoms): 10 s on 16 vCPUs (AMD EPYC).", "PBEsol single point, with a search for lower electronic states, in the DFT code, 5 runs (239 to 312 atoms): 18 to 78 s each on one H100.", "r²SCAN band edges of the perfect crystal (12 atoms): 5 s on 16 vCPUs (AMD EPYC).", "HSE06 band edges of the perfect crystal (12 atoms): 14 s on 16 vCPUs (AMD EPYC).", "DD-PBE0 band edges of the perfect crystal (12 atoms): 16 s on 16 vCPUs (AMD EPYC).", "PBEsol band edges of the perfect crystal (12 atoms): 4 s on 16 vCPUs (AMD EPYC).", "r²SCAN relaxations of forms, paths and saddles in the DFT code, 4 runs (239 atoms): 866 to 2,949 s each on 16 vCPUs (Intel Xeon).", "HSE06 single point, with a search for lower electronic states, in the DFT code (240 atoms): 86 s on one H200.", "DD-PBE0 single point, with a search for lower electronic states, in the DFT code (240 atoms): 99 s on one H200.", "PBEsol single point, with a search for lower electronic states, in the DFT code (240 atoms): 21 s on one H200."]}